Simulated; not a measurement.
{"formula": "Gd5As2O10Br", "space_group": "C2/m", "property": "band gap", "method": {"name": "HSE06, without phonons or spin–orbit coupling", "program": "dft", "known_error": "In our tests on crystals other than halides to which it gave 4 to 6 eV, HSE06 missed 14 measured band gaps by 0.4 eV on average, nearly always too narrow, and 28 edges of absorption by as much, either way."}, "notes": ["Whether the gap is direct is judged in the zone of the magnetic cell, which is twice as large as the crystal's primitive cell and folds its bands.", "HSE06 with spin–orbit coupling isn't set up here for magnets.", "The remaining notes are on the crystal's structure and ground state.", "r²SCAN can choose the wrong magnetic order, or give one to a crystal that really has none."], "values": {"band_gap_eV": 4.3, "gap_type": "direct", "least_direct_gap_eV": 4.3, "band_gap_with_spin_orbit_eV": null}, "structure": {"cell": {"a": 12.191, "b": 5.601, "c": 8.902, "beta": 116.11}, "sites": [["Gd", "2a", 0, 0, 0], ["Gd", "4i", 0.2554, 0, 0.877], ["Gd", "4i", 0.4995, 0, 0.7095], ["As", "4i", 0.217, 0, 0.3907], ["O", "4i", 0.3637, 0, 0.4002], ["O", "8j", 0.1197, 0.2533, 0.9135], ["O", "8j", 0.1424, 0.2362, 0.2427], ["Br", "2c", 0, 0, 0.5]], "relaxed_in": "r²SCAN", "starting_structure": "a guess, made by putting other elements into another crystal's structure, and relaxing or resizing it with learned potentials"}, "ground_state": {"method": "r²SCAN", "program": "dft", "energy_above_hull_meV_per_atom": 0, "band_gap_eV": 3.48, "magnetic_order": "antiferromagnetic"}, "run_times": {"this_property": ["HSE06 single point with band energies (36 atoms, 15 k-points, bands at 6 k-points, spin-polarised): 1.7 min on 32 vCPUs (Intel Xeon)."]}}